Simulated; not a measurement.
{"series": "Sn clusters on monolayer MoTe₂", "what_changes": "the number of atoms", "about": "These values are gathered from the members' own records, and the series may have further members that aren't given here. A pair of members is compared in the methods that have both. The methods disagree on it if two put it in opposite orders, each by more than any stated margin, and it's otherwise too close to tell if one is within that margin. Signs are counted likewise. A percentage is null where the mean size is within the margin. Agreement between methods doesn't show that they're right.", "quantities": [{"quantity": "binding of the last atom, against a lone adatom, in eV", "methods_and_checks": ["Slab DFT in our DFT code, on the lowest flat and heaped clusters that a search with learned potentials and DFT found. Each semilocal method relaxed those, and any hybrid's or VASP's values are single points. A positive binding is a gain. One that breaks or much stretches a bond of the slab counts as reacted, and is used only where no other was found, or where most clusters react. A cluster is heaped if an atom sits on top of others, or stands over 1.2 Å above one and clearly further from the slab, so an upright one counts. Any other is called flat, and can be tilted, puckered or even three-dimensional. Either may be a saddle. This method missed our own marks against measurements. In r²SCAN+rVV10, dimers' binding on metals had a median error of 47% (0.09 eV; always guessing the measured median gives 34%), too strong in 6 of 14, with the right sign in 10 of 11 changes over 0.1 eV. Lone atoms' binding, nearly all on metals, had a median error of 26% (0.53 eV; always guessing the measured median gives 15%), too strong in 21 of 26, with the right sign in 48 of 62 changes over 0.1 eV. Whether the flat cluster of six is the lower gave the observed wetting in 50 of 59 pairs, and wrongly said 'wets' in 9 and 'does not wet' in 0, while guessing that metals alone are wetted gets 50. No nitride, silica or passivated face was among these. The search can miss a form's lowest cluster, and the slab, its mesh or a sheet's cell can be too small. A search of twice the effort from another seed, on 25 random pairs whose surface mostly stays intact, ended over 0.1 eV lower for 8 of 129 structures and as much higher for 1 (by at most 1.2 eV, or 11% of that one's binding against free atoms). It found 6 forms that the first hadn't, and missed 3. With a denser mesh (and a metal one layer thicker) or a wider sheet, the binding per atom of 12 clusters of four against free atoms moved by at most 0.09 eV (2%). Heaped less flat moved by at most 0.11 eV (10% of its mean size), but for one case whose new search missed the lowest heap, by 2.0 eV."], "members": [{"member": "2 atoms", "note": "In PBEsol its lone adatom is another, from a wider search. Its own record lists doubts.", "r²SCAN+rVV10": 1.57, "PBEsol": 1.79, "rev-vdW-DF2": 1.73, "HSE06+D3(BJ)": 1.62}, {"member": "3 atoms", "note": "In PBEsol its lone adatom is another, from a wider search. Its own record lists doubts.", "r²SCAN+rVV10": 1.89, "PBEsol": 1.98, "rev-vdW-DF2": 1.81}, {"member": "4 atoms", "note": "In PBEsol its lone adatom is another, from a wider search. Its own record lists doubts.", "r²SCAN+rVV10": 1.86, "PBEsol": 1.97, "rev-vdW-DF2": 1.92}, {"member": "5 atoms", "note": "In PBEsol its lone adatom is another, from a wider search. Its own record lists doubts.", "r²SCAN+rVV10": 1.96, "PBEsol": 2.07, "rev-vdW-DF2": 1.91}, {"member": "6 atoms", "note": "Its flat form's atoms differ in height by 0.9 Å, so that form isn't a level layer. In PBEsol its lone adatom is another, from a wider search. Its own record lists doubts.", "r²SCAN+rVV10": 2.29, "PBEsol": 2.44, "rev-vdW-DF2": 2.23}], "agreement": {"margin": 0.05, "all methods": {"on_each_member's_sign": {"agree": 5, "disagree": 0}, "on_each_pair's_order": {"agree": 8, "disagree": 0, "too_close_to_tell": 2}}, "PBEsol against r²SCAN+rVV10": {"on_each_member's_sign": {"agree": 5, "disagree": 0}, "on_each_pair's_order": {"agree": 9, "disagree": 0, "too_close_to_tell": 1}, "mean_difference": 0.136, "mean_absolute_difference_as_percent_of_the_mean_size": 7.1, "mean_absolute_difference_in_changes_between_members_as_percent_of_their_mean_size": 19.5}, "rev-vdW-DF2 against r²SCAN+rVV10": {"on_each_member's_sign": {"agree": 5, "disagree": 0}, "on_each_pair's_order": {"agree": 8, "disagree": 0, "too_close_to_tell": 2}, "mean_difference": 0.006, "mean_absolute_difference_as_percent_of_the_mean_size": 4.3, "mean_absolute_difference_in_changes_between_members_as_percent_of_their_mean_size": 39.0}}}, {"quantity": "heaped less flat, for the whole cluster (positive if flat is lower), in eV", "methods_and_checks": ["Slab DFT in our DFT code, on the lowest flat and heaped clusters that a search with learned potentials and DFT found. Each semilocal method relaxed those, and any hybrid's or VASP's values are single points. A positive binding is a gain. One that breaks or much stretches a bond of the slab counts as reacted, and is used only where no other was found, or where most clusters react. A cluster is heaped if an atom sits on top of others, or stands over 1.2 Å above one and clearly further from the slab, so an upright one counts. Any other is called flat, and can be tilted, puckered or even three-dimensional. Either may be a saddle. This method missed our own marks against measurements. In r²SCAN+rVV10, dimers' binding on metals had a median error of 47% (0.09 eV; always guessing the measured median gives 34%), too strong in 6 of 14, with the right sign in 10 of 11 changes over 0.1 eV. Lone atoms' binding, nearly all on metals, had a median error of 26% (0.53 eV; always guessing the measured median gives 15%), too strong in 21 of 26, with the right sign in 48 of 62 changes over 0.1 eV. Whether the flat cluster of six is the lower gave the observed wetting in 50 of 59 pairs, and wrongly said 'wets' in 9 and 'does not wet' in 0, while guessing that metals alone are wetted gets 50. No nitride, silica or passivated face was among these. The search can miss a form's lowest cluster, and the slab, its mesh or a sheet's cell can be too small. A search of twice the effort from another seed, on 25 random pairs whose surface mostly stays intact, ended over 0.1 eV lower for 8 of 129 structures and as much higher for 1 (by at most 1.2 eV, or 11% of that one's binding against free atoms). It found 6 forms that the first hadn't, and missed 3. With a denser mesh (and a metal one layer thicker) or a wider sheet, the binding per atom of 12 clusters of four against free atoms moved by at most 0.09 eV (2%). Heaped less flat moved by at most 0.11 eV (10% of its mean size), but for one case whose new search missed the lowest heap, by 2.0 eV."], "members": [{"member": "3 atoms", "note": "In PBEsol its lone adatom is another, from a wider search. Its own record lists doubts.", "r²SCAN+rVV10": 0.34, "PBEsol": 0.2, "rev-vdW-DF2": 0.21}, {"member": "4 atoms", "note": "In PBEsol its lone adatom is another, from a wider search. Its own record lists doubts.", "r²SCAN+rVV10": 0.72, "PBEsol": 0.6, "rev-vdW-DF2": 0.7, "HSE06+D3(BJ)": 0.85}, {"member": "5 atoms", "note": "In PBEsol its lone adatom is another, from a wider search. Its own record lists doubts.", "r²SCAN+rVV10": -0.74, "PBEsol": -0.72, "rev-vdW-DF2": -0.66}, {"member": "6 atoms", "note": "Its flat form's atoms differ in height by 0.9 Å, so that form isn't a level layer. In PBEsol its lone adatom is another, from a wider search. Its own record lists doubts.", "r²SCAN+rVV10": -1.21, "PBEsol": -1.25, "rev-vdW-DF2": -1.15, "HSE06+D3(BJ)": -0.71}], "agreement": {"margin": 0.05, "all methods": {"on_each_member's_sign": {"agree": 4, "disagree": 0}, "on_each_pair's_order": {"agree": 6, "disagree": 0}}, "PBEsol against r²SCAN+rVV10": {"on_each_member's_sign": {"agree": 4, "disagree": 0}, "on_each_pair's_order": {"agree": 6, "disagree": 0}, "mean_difference": -0.07, "mean_absolute_difference_as_percent_of_the_mean_size": 10.6, "mean_absolute_difference_in_changes_between_members_as_percent_of_their_mean_size": 8.2}, "rev-vdW-DF2 against r²SCAN+rVV10": {"on_each_member's_sign": {"agree": 4, "disagree": 0}, "on_each_pair's_order": {"agree": 6, "disagree": 0}, "mean_difference": -0.0025, "mean_absolute_difference_as_percent_of_the_mean_size": 9.6, "mean_absolute_difference_in_changes_between_members_as_percent_of_their_mean_size": 10.3}, "HSE06+D3(BJ) against r²SCAN+rVV10": {"on_each_member's_sign": {"agree": 2, "disagree": 0}, "on_each_pair's_order": {"agree": 1, "disagree": 0}, "mean_difference": 0.315, "mean_absolute_difference_as_percent_of_the_mean_size": 32.6, "mean_absolute_difference_in_changes_between_members_as_percent_of_their_mean_size": 19.2}}}]}